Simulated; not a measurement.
{"material": "perovskite SrZrO₃ with 2 Ca for Sr in 8 formula units, with its cations in a quasi-random order, stress-free", "wanted": "its energy against competing phases", "series": ["perovskite SrMO₃ with 2 Ca for Sr in 8 formula units, with its cations in a quasi-random order, stress-free: M changes", "perovskite AZrO₃ with 2 Ca for A in 8 formula units, with its cations in a quasi-random order, stress-free: A changes", "perovskite SrZrO₃ with 2 M for Sr in 8 formula units, with its cations in a quasi-random order, stress-free: M changes", "perovskite SrZrO₃ with n times 1 Ca for Sr, with its cations in a quasi-random order, stress-free: the share changes"], "method": "Plane-wave PAW DFT in VASP 6.6.1 (a patched build, r10), at 0 K and without spin, in a neutral periodic cell, Sr₆Ca₂Zr₈O₂₄. It has a cutoff of 600 eV, mostly the GW potentials, a correction for Pulay stress, and 8 k-points, moved a quarter of a step off Γ. Its cations' order is the one in that cell whose pair correlations are nearest to a random alloy's. The learned potential PET-MAD searched for distortions from 34 shaken starts, and PBEsol relaxed its lowest 2 minima and went on from the lowest. As the cell repeats, its added Ca atoms form endless rows of sites under 4 Å apart. Each functional relaxed the atoms and the lattice itself, and went on downhill wherever a vibration at Γ was unstable, alone or with a strain, whose stiffness was taken from the learned potential. So only distortions with this cell's period were tried. Each other phase has its own search and relaxations, in a cell and on a k-mesh of its own. HSE06's energies are for the r²SCAN+rVV10 structures, as PBEsol's on a fine k-mesh plus the hybrid's change from it on a coarse one.", "definitions": "A formula unit is that of the undoped host, SrZrO₃, with its share of any added or missing atoms. Energies have no zero-point or thermal part, and no surfaces. A cell's framework is the bonds of the cations on Zr's sites, up to 1.3 times each one's mean length. The cell counts as its phase while it keeps most of the ideal framework's bonds, gains few others, and keeps roughly its shape, so it may be tilted, distorted, or rebuilt around a dopant. Coordinations are Hoppe's effective ones. Other compounds of these elements, which weren't tried, may lie lower.", "known_errors": ["These energies have no check against measurements for such oxides.", "In four cases, finer k-meshes moved these energies by up to 1.5 meV per formula unit (6% of that difference), and HSE06's by up to 4 meV (1% of that one).", "A doped cell is one arrangement, and not an average over them. So the arrangement, and the cell's shape, can decide the sign of a change, and of a trend with the share.", "The learned potential slightly favours polar forms. Of the first 135 cells that were searched again from another seed, two ended lower, by 1 and 4 meV per formula unit. "], "a_formula_unit_could_split_into": {"perovskite SrZrO₃": 0.75, "perovskite CaZrO₃": 0.25}, "its energy over the compounds into which it could split, in meV per formula unit": {"r²SCAN+rVV10": 38.2, "PBEsol": 32.8, "LDA": 35.0, "HSE06": 34.9, "methods_agree_on_the_sign": "yes"}, "each_phase_in_r²SCAN+rVV10": {"perovskite": {"space_group": "P2_1/m", "a_b_c_A": [4.086, 4.074, 4.071], "volume_per_formula_unit_A3": 67.75, "mean_bond_A_and_coordination": {"Ca": [2.509, 6.5], "Sr": [2.635, 7.5], "Zr": [2.098, 6.0]}, "framework's_bonds": {"ideal": 48, "lost": 0, "new": 0}, "largest_shift_from_an_ideal_site_A": 0.59, "HSE06_gap_eV": 5.43}, "perovskite SrZrO₃": {"space_group": "Pnma", "a_b_c_A": [4.103, 4.103, 4.095], "volume_per_formula_unit_A3": 68.93, "mean_bond_A_and_coordination": {"Sr": [2.671, 7.8], "Zr": [2.097, 6.0]}, "framework's_bonds": {"ideal": 24, "lost": 0, "new": 0}, "largest_shift_from_an_ideal_site_A": 0.45, "HSE06_gap_eV": 5.35}, "perovskite CaZrO₃": {"space_group": "Pnma", "a_b_c_A": [4.003, 4.003, 3.995], "volume_per_formula_unit_A3": 63.97, "mean_bond_A_and_coordination": {"Ca": [2.438, 6.3], "Zr": [2.098, 6.0]}, "framework's_bonds": {"ideal": 24, "lost": 0, "new": 0}, "largest_shift_from_an_ideal_site_A": 0.65, "HSE06_gap_eV": 5.68}}, "run_times": ["a search with the learned potential PET-MAD, 3 runs (20 to 40 atoms): 64 to 130 s each on 16 vCPUs (AMD EPYC, Intel Xeon).", "PBEsol relaxation in VASP, 3 runs (40 atoms): 257 to 424 s each on 32 vCPUs (AMD EPYC, Intel Xeon).", "PBEsol forces on displaced atoms in VASP, 5 runs (40 atoms): 892 to 1,606 s each on 32 vCPUs (AMD EPYC, Intel Xeon).", "r²SCAN+rVV10 relaxation in VASP (40 atoms): 1,088 s on 32 vCPUs (Intel Xeon).", "PBEsol permittivity and Born charges by perturbation theory in VASP, 2 runs (40 atoms): 1,368 to 2,228 s each on 32 vCPUs (AMD EPYC, Intel Xeon).", "r²SCAN+rVV10 forces on displaced atoms in VASP, 4 runs (40 atoms): 798 to 1,255 s each on 32 vCPUs (AMD EPYC).", "r²SCAN+rVV10 relaxation under constant forces in VASP (40 atoms): 1,131 s on 32 vCPUs (AMD EPYC).", "r²SCAN+rVV10 levels on a fine mesh in VASP (40 atoms): 1,093 s on 32 vCPUs (AMD EPYC).", "PBEsol relaxation under constant forces in VASP (40 atoms): 398 s on 32 vCPUs (AMD EPYC).", "PBEsol levels on a fine mesh in VASP, 2 runs (40 atoms): 345 to 498 s each on 32 vCPUs (Intel Xeon).", "LDA relaxation in VASP (40 atoms): 559 s on 32 vCPUs (AMD EPYC).", "LDA forces on displaced atoms in VASP, 3 runs (40 atoms): 197 to 1,462 s each on 32 vCPUs (AMD EPYC, Intel Xeon).", "LDA permittivity and Born charges by perturbation theory in VASP (40 atoms): 1,957 s on 32 vCPUs (AMD EPYC).", "LDA relaxation under constant forces in VASP (40 atoms): 248 s on 32 vCPUs (AMD EPYC).", "LDA levels on a fine mesh in VASP (40 atoms): 436 s on 32 vCPUs (AMD EPYC).", "HSE06 single point in VASP, 3 runs (20 to 40 atoms): 479 to 937 s each on 32 vCPUs (AMD EPYC, Intel Xeon).", "dielectric-dependent hybrid single point in VASP (40 atoms): 738 s on 32 vCPUs (Intel Xeon).", "PBEsol relaxation in VASP, 4 runs (20 atoms): 86 to 218 s each on 16 vCPUs (AMD EPYC, Intel Xeon).", "PBEsol forces on displaced atoms in VASP, 4 runs (20 atoms): 511 to 692 s each on 16 vCPUs (AMD EPYC, Intel Xeon).", "r²SCAN+rVV10 relaxation in VASP, 2 runs (20 atoms): 686 to 877 s each on 16 vCPUs (AMD EPYC).", "PBEsol permittivity and Born charges by perturbation theory in VASP, 2 runs (20 atoms): 721 to 764 s each on 16 vCPUs (AMD EPYC).", "r²SCAN+rVV10 forces on displaced atoms in VASP, 4 runs (20 atoms): 710 to 871 s each on 16 vCPUs (AMD EPYC, Intel Xeon).", "LDA relaxation in VASP, 2 runs (20 atoms): 154 to 265 s each on 16 vCPUs (AMD EPYC).", "LDA forces on displaced atoms in VASP, 3 runs (20 atoms): 176 to 689 s each on 16 vCPUs (AMD EPYC).", "PBEsol levels on a fine mesh in VASP, 2 runs (20 atoms): 126 to 223 s each on 16 vCPUs (AMD EPYC)."]}